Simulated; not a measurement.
{"formula": "LaNi2GaGe", "space_group": "P4/nmm", "property": "Bader charges", "method": {"name": "r²SCAN, with Bader's analysis of the density", "program": "our DFT code", "known_error": "In our tests on over 100 crystals, our DFT code's and VASP's mean charges of an element differed by 0.01 e in the median, and by about 0.3 e at most, in perchlorates, where our DFT code's match a calculation with all the electrons."}, "notes": ["Sites are numbered by element in the order of the structure's list, and are given only where an element's atoms differ by 0.05 e or more.", "A Bader charge is not an oxidation state: in a salt it's usually smaller, and in an alloy it also counts how the atoms share the space.", "Our own script averages the atoms' charges, and gives any maximum of the density on a bond between two like atoms of a non-metal or metalloid to those atoms.", "Electrons between the atoms, as in an electride, count as an atom's unless the density has a maximum there."], "values": {"mean_charges_e": {"La": 1.53, "Ni": -0.49, "Ga": -0.09, "Ge": -0.45}, "charges_of_unlike_sites_e": {"Ni1": -0.32, "Ni2": -0.67}, "mean_basin_volumes_Å3": {"La": 20.6, "Ni": 15.2, "Ga": 16.5, "Ge": 18.3}}, "structure": {"origin_choice": 2, "cell": {"a": 4.185, "c": 9.808}, "sites": [["La", "2c", 0.25, 0.25, 0.2465], ["Ni", "2a", 0.75, 0.25, 0], ["Ni", "2c", 0.25, 0.25, 0.632], ["Ga", "2b", 0.75, 0.25, 0.5], ["Ge", "2c", 0.25, 0.25, 0.8773]], "relaxed_in": "r²SCAN", "starting_structure": "a guess, made by putting other elements into another crystal's structure, and relaxing or resizing it with learned potentials"}, "ground_state": {"method": "r²SCAN", "program": "our DFT code", "energy_above_hull_meV_per_atom": 0, "magnetic_order": "none"}, "run_times": {"this_property": ["Our DFT code, r²SCAN single point with Bader charges (10 atoms, 576 k-points): 46 s on 4 vCPUs (AMD EPYC)."]}}